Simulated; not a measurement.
{"subject": "a clean grain boundary", "material": "HfN (rock salt)", "boundary": "Σ43 (335)[1-10] symmetric tilt boundary", "method": "Plane-wave PAW DFT in our DFT code, at 0 K, without vibrations or spin–orbit coupling. The cell is a periodic bicrystal of 72 atoms, with two equivalent boundaries about 13 Å apart. r²SCAN relaxed its atoms (to 0.01 eV/Å, from a shaken start in place of the program's test for saddles) and its third vector, with the other two held at r²SCAN's bulk lattice. The boundary's energy is the bicrystal's excess over the perfect crystal, on the same k-points in the plane. The work of separation is the energy to part one boundary into two faces in the same repeat, so it has no plastic work and no larger reconstruction. The faces are as the cut leaves them, and may keep part of the boundary. r²SCAN relaxed the faces on a coarser mesh, and their energy is on the bicrystal's. The values in PBEsol and RPBE are single points on r²SCAN's structures, scaled evenly to each method's own bulk volume. The bicrystal's mesh has 112 k-points, a Gaussian smearing of 0.15 eV is extrapolated to none, and the smooth cutoff's middle is 510 eV in r²SCAN, 480 eV in PBEsol and 480 eV in RPBE. The search for lower electronic states was on for these energies.", "search": "Potentials only proposed the structures. 1,042 trials, many with annealing, varied the grains' slide and the boundary's number of atoms, in repeats of up to 2 coincidence cells, at the crystal's own composition. Most ran on the learned potential NEP89, and the learned potential PET-MAD ranked the best. The first two searches, which were independent, ended on the same energy. r²SCAN relaxed 4 candidates, and this is the lowest that ended soundly, or the simplest within 0.003 J/m² plus 0.7% of it. The cut is the weakest that the potential found among 46 flat and wavy ones, with the two weakest compared in r²SCAN.", "lab_check": "Our energies of conducting compounds' boundaries have no lab check, as we found no usable measurement.", "our_tests": "These are of samples from all our crystals. Of 62 boundaries searched again, about three times as long and from other seeds, 4 fell by 3 to 5% in energy and no other by over 1%. In 30, grains 1.7 times as thick changed the energy by 1.3% on average (at most 6.5%), and the excess volume by 0.03 Å (10% of its mean). Relaxing 13 again, with no symmetry and the program's own tolerances and test for saddles, left 12 within 0.5%, while one grain of the other transformed. On six, VASP's r²SCAN was within 3% of our DFT code's in the work of separation, and in the energy within 4%, or 0.003 J/m² for a twin of 0.02.", "doubts": ["Its work of separation is an upper bound, as a larger repeat or a further search may find a weaker cut."], "geometry": {"relation": "The upper grain is the lower one turned by 180° about the boundary's normal.", "disorientation_deg": 60.8, "lower_grain's_directions": {"x": "[1-10]", "y": "[55-6]"}, "r²SCAN_lattice_constants_A": [4.525, 4.525, 4.525], "in_series": ["symmetric tilt about [1-10], at 80.6° (the tilt angle, which is 0° on (001))"]}, "boundary_energy_J_m2": {"r²SCAN": 1.84, "PBEsol": 2.326, "RPBE": 1.631}, "work_of_separation_J_m2": {"r²SCAN": 2.88, "PBEsol": 3.03, "RPBE": 2.19}, "agreement": "The methods agree on the sign of the boundary's energy, and span 38% of r²SCAN's value. The methods agree on the sign of the work of separation, and span 29% of r²SCAN's value.", "r²SCAN_plain_faces": {"about": "r²SCAN relaxed the perfect crystal's slab, 14 Å thick or more and in its smallest repeat, at the flat cut on this plane that the potential found weakest. Where the grains' planes differ, it's the mean of their two slabs. The work to those faces is the work of that cleaving less the boundary's energy.", "work_of_cleaving_the_perfect_crystal_J_m2": 4.93, "work_of_separation_to_those_faces_J_m2": 3.09}, "r²SCAN_form": {"about": "A bond joins unlike atoms within 2.83 Å, so any between like atoms go uncounted. An atom is disturbed if its nearest shells, of twelve or more atoms, lie, as a root mean square, over a tenth of the shortest bond from their places in either grain. A hole's radius is the distance from its middle to the nearest nucleus. Counts are for one boundary.", "excess_volume_A3_per_A2": 0.76, "repeat_in_coincidence_cells": 1, "repeat's_area_A2": 33.6, "the_boundary's_plane_is": "no mirror or glide plane", "disturbed_atoms_per_nm2": 47.7, "net_bonds_missing_per_nm2": 20.9, "bonds_cut_in_separation_per_nm2": 17.9, "shortest_distances_A": {"bicrystal": {"Hf–Hf": 3.01, "Hf–N": 2.07, "N–N": 2.88}, "bulk": {"Hf–Hf": 3.2, "Hf–N": 2.26, "N–N": 3.2}}, "roomiest_hole's_radius_A": {"bicrystal": 2.23, "bulk": 1.96}}, "r²SCAN_sites": {"about": "The 12 most disturbed of the boundary's unlike sites, and then the bulk's.", "columns": ["element", "height_over_the_boundary_A", "in_each_repeat", "bonds", "shortest_bond_A", "mean_bond_A", "voronoi_volume_A3"], "rows": [["Hf", 0.26, 1, 4, 2.07, 2.22, 15.6], ["N", -0.21, 1, 6, 2.15, 2.29, 11.9], ["Hf", 1.26, 1, 5, 2.34, 2.4, 15.2], ["N", 1.31, 1, 5, 2.22, 2.24, 13.4], ["Hf", 1.12, 1, 4, 2.2, 2.23, 14.7], ["N", -1.0, 1, 3, 2.07, 2.08, 16.1], ["N", -1.71, 1, 4, 2.07, 2.13, 14.1], ["Hf", -1.39, 1, 5, 2.21, 2.26, 13.3], ["Hf", -2.39, 1, 6, 2.09, 2.23, 11.1], ["N", 2.66, 1, 6, 2.16, 2.28, 11.8], ["N", -2.43, 1, 5, 2.19, 2.2, 13.1], ["Hf", 2.21, 1, 5, 2.22, 2.25, 14.0], ["Hf", "bulk", null, 6, 2.26, 2.26, 11.6], ["N", "bulk", null, 6, 2.26, 2.26, 11.6]]}, "r²SCAN_other_forms": [{"repeat_in_coincidence_cells": 1, "boundary_energy_J_m2": 1.863, "excess_volume_A3_per_A2": 0.76}, {"repeat_in_coincidence_cells": 2, "boundary_energy_J_m2": 1.991, "excess_volume_A3_per_A2": 0.82}], "r²SCAN_structure": {"about": "The relaxed bicrystal, in Cartesian Å. One boundary lies at z = 13.18, and the other at about 0.", "cell": [[3.2, 0.0, 0.0], [-1.6, 10.492, 0.0], [0.0, 0.0, 26.357]], "atoms": ["Hf 0.00 8.75 0.26", "Hf 1.60 6.12 1.12", "Hf 0.00 3.45 1.26", "N 1.60 9.93 1.31", "N 0.00 7.34 2.11", "Hf 1.60 0.70 2.21", "N 1.60 4.55 2.66", "Hf 1.60 8.50 3.04", "N 0.00 1.91 3.25", "Hf 0.00 5.80 3.69", "N 0.00 9.79 3.98", "Hf 1.60 3.09 4.25", "N 1.60 7.02 4.75", "Hf 0.00 0.44 5.08", "N 0.00 4.31 5.36", "Hf 0.00 8.29 5.78", "N 1.60 1.68 6.06", "Hf 1.60 5.56 6.45", "N 1.60 9.47 6.83", "Hf 0.00 2.86 7.09", "N 0.00 6.82 7.44", "Hf 1.60 0.20 7.82", "N 1.60 4.06 8.12", "Hf 1.60 7.99 8.53", "N 0.00 1.36 8.88", "Hf 0.00 5.32 9.10", "N 0.00 9.22 9.61", "Hf 1.60 2.62 9.88", "N 1.60 6.52 10.22", "N 0.00 3.85 10.74", "Hf 1.60 10.37 10.79", "Hf 0.00 7.71 11.46", "N 1.60 1.12 11.47", "Hf 1.60 4.95 11.79", "N 1.60 8.81 12.18", "N 0.00 6.18 12.97", "Hf 1.60 1.74 13.44", "Hf 0.00 4.37 14.30", "Hf 1.60 7.04 14.44", "N 0.00 0.56 14.49", "N 1.60 3.15 15.29", "Hf 0.00 9.80 15.38", "N 0.00 5.94 15.84", "Hf 0.00 1.99 16.22", "N 1.60 8.58 16.43", "Hf 1.60 4.69 16.87", "N 1.60 0.70 17.15", "Hf 0.00 7.40 17.43", "N 0.00 3.47 17.93", "Hf 1.60 10.05 18.26", "N 1.60 6.18 18.54", "Hf 1.60 2.20 18.96", "N 0.00 8.82 19.24", "Hf 0.00 4.93 19.62", "N 0.00 1.02 20.01", "Hf 1.60 7.63 20.26", "N 1.60 3.67 20.62", "Hf 0.00 10.29 20.99", "N 0.00 6.43 21.30", "Hf 0.00 2.50 21.70", "N 1.60 9.13 22.06", "Hf 1.60 5.17 22.28", "N 1.60 1.28 22.79", "Hf 0.00 7.87 23.06", "N 0.00 3.97 23.40", "N 1.60 6.64 23.92", "Hf 0.00 0.12 23.97", "Hf 1.60 2.78 24.64", "N 0.00 9.37 24.65", "Hf 0.00 5.54 24.97", "N 0.00 1.68 25.36", "N 1.60 4.32 26.15"]}, "run_times": ["search for the boundary's low forms, on the learned potential NEP89 (in LAMMPS) and the learned potential PET-MAD, 2 runs: 281 to 762 s each on 16 vCPUs (AMD EPYC).", "r²SCAN relaxation of the bulk, in our DFT code (2 atoms): 20 s on 16 vCPUs (AMD EPYC).", "r²SCAN relaxation of one form of the boundary, with single points of it and of the perfect crystal, in our DFT code, 3 runs (72 atoms): 362 to 811 s each on 16 vCPUs (AMD EPYC, Intel Xeon).", "r²SCAN relaxation of one form of the boundary, with single points of it and of the perfect crystal, in our DFT code (144 atoms): 1,142 s on 32 vCPUs (Intel Xeon).", "r²SCAN single points of the bicrystal and the perfect crystal, in our DFT code (72 atoms): 1,008 s on 16 vCPUs (AMD EPYC).", "search for the weakest cut, on the learned potential PET-MAD (72 atoms): 58 s on 16 vCPUs (Intel Xeon).", "r²SCAN relaxation and single point of the cleaved cell, in our DFT code, in which at least one calculation stopped for want of memory, 2 runs (72 atoms): 1,728 to 3,143 s each on 16 vCPUs (Intel Xeon).", "r²SCAN relaxation and single point of the cleaved cell, in our DFT code, 3 runs (42 to 72 atoms): 65 to 272 s each on one H100.", "PBEsol relaxation of the bulk, in our DFT code (2 atoms): 17 s on 16 vCPUs (AMD EPYC).", "PBEsol single points of the bicrystal and the perfect crystal, in our DFT code (72 atoms): 35 s on one H100.", "PBEsol single point of the cleaved cell, in our DFT code (72 atoms): 41 s on one H100.", "RPBE relaxation of the bulk, in our DFT code (2 atoms): 18 s on 16 vCPUs (AMD EPYC).", "RPBE single points of the bicrystal and the perfect crystal, in our DFT code (72 atoms): 26 s on one H100.", "RPBE single point of the cleaved cell, in our DFT code (72 atoms): 46 s on one H100.", "r²SCAN single points of the bicrystal and the perfect crystal, in our DFT code, 2 runs (72 to 144 atoms): 51 to 119 s each on one H100.", "search for the perfect crystal's weakest flat cut, on the learned potential PET-MAD (42 atoms): 36 s on 8 vCPUs (AMD EPYC)."]}